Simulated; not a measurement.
{"formula": "Fr2NaGdI6", "space_group": "Fm-3m", "property": "magnetic ordering temperature, exchange couplings and magnons", "method": {"name": "r²SCAN+rVV10 fit to collinear orders' energies, with a classical Monte Carlo", "program": "The DFT code and UppASD 6.0.2", "known_error": "Our tests had too few crystals with such spins to give its error."}, "notes": ["These values belong to the calculated collinear order, which may well not be the real one, and another order would have others.", "The model leaves out anisotropy, which can hold a collinear order against a small gain.", "The Curie–Weiss temperature is much rougher than an ordering temperature, and can have the wrong sign where couplings compete.", "A coupling's neighbours are the number of such pairs that an atom of its first site has, on average.", "With the same couplings, quantum spins S would have mean-field and Curie–Weiss temperatures (S + 1)/S times as large as these classical ones.", "The model leaves out the spins' dipolar energy, which matters where they order at a few kelvin.", "The values leave out spin–orbit coupling.", "The remaining notes are on the crystal's structure and ground state.", "Nearly all the compounds of Fr from which the hull is built are copies of like elements' compounds, so a missing competing phase is likelier than usual.", "The gap of a halide in r²SCAN+rVV10 is typically 25 to 35% too narrow, by our tests.", "With spin–orbit coupling a gap in r²SCAN+rVV10 is usually too narrow, so it needn't be nearer the real one than the gap without.", "r²SCAN+rVV10 can choose the wrong magnetic order, or give one to a crystal that really has none."], "caution": "Some of these results are doubtful; see the notes after them.", "structure": {"cell": {"a": 12.179}, "sites": [["Fr", "8c", 0.25, 0.25, 0.25], ["Na", "4a", 0, 0, 0], ["Gd", "4b", 0.5, 0.5, 0.5], ["I", "24e", 0.252, 0, 0]], "relaxed_in": "r²SCAN+rVV10", "starting_structure": "a guess, made by putting other elements into another crystal's structure, with its cell estimated from like compounds, by learned potentials and a fit to DFT's volumes"}, "values": {"curie_temperature_K": null, "mean_field_temperature_K": null, "curie_weiss_temperature_K": -0.85, "model_keeps_the_order": false, "magnon_bandwidth_meV": null, "mean_spins_with_what_they_induce_μB": {"Gd": 7.0}, "chief_couplings": [{"pair": "Gd–Gd", "distance_Å": 8.61, "neighbours": 12, "J_meV": -0.02}]}, "ground_state": {"method": "r²SCAN+rVV10", "program": "dft", "energy_above_hull_meV_per_atom": 2, "magnetic_order": "ferromagnetic", "kind_of_order_is_decided_in_this_method": false}, "notes_on_the_results": {"notes": ["The couplings are from the energies of collinear orders, with the relaxed crystal held. 8 runs were made, in cells of up to 40 atoms, of which 1 is left out, for moments that changed their sizes or directions. The k-meshes have 6 to 18 points.", "They are fitted to E = −Σ J e·e over pairs of unit vectors, so a positive J favours parallel spins. There is 1 coupling, out to 8.6 Å, which takes in those of longer bonds. The fit misses the energies by 0.00 meV per spin, where those energies span 0.15 meV per spin. One of the orders lies 0.15 meV per spin below the calculated order.", "All of one atom's couplings add up to: Gd −0.22 meV.", "Cooled in UppASD, the model ends in a spiral or canted state, 0.15 meV per spin below this order. In that state the Gd–Gd pairs at 8.61 Å that are parallel in this order have a mean cosine of −0.33.", "In a classical Monte Carlo (UppASD) the cooled state orders at 0.10 K, against 0.28 K in mean field. Since that state isn't the collinear order that was calculated, neither of its temperatures is given as a value. In one direction its order has next to no stiffness, since its layers or chains are hardly coupled or since couplings cancel, and a lone layer or chain of such spins never quite orders. So the Monte Carlo's figure is only an estimate: the temperature at which the order spreads across the finite sample that was simulated, or across one of its layers. Whether and where the real crystal orders would depend on its anisotropy and on quantum fluctuations, which are left out.", "The remaining notes are on the crystal's structure and ground state.", "The magnetic order is undecided, since the lowest states are too close to rank with confidence. The spins lie 8.6 Å or more apart and hardly couple, so they would be paramagnetic at all but the lowest temperatures."]}, "run_times": {"this_property": ["r²SCAN+rVV10 single point, 3 runs (20 atoms, spin-polarised): from 3.9 min to 12 min (both of those: 18 k-points) on 4 vCPUs (Intel Xeon), summing to 26 min.", "r²SCAN+rVV10 single point, 5 runs (spin-polarised): from 4.1 min (40 atoms, 9 k-points) to 7.9 min (40 atoms, 6 k-points) on 16 vCPUs, summing to 29 min.", "r²SCAN+rVV10 single point, with its SCF unconverged (20 atoms, 16 k-points, spin-polarised): 27 min on 4 vCPUs (Intel Xeon).", "UppASD, classical Heisenberg Monte Carlo temperature scan with the model's ground state (1 spin and 6 couplings per cell, supercells of some thousands of spins): 37 s on 16 vCPUs (AMD EPYC).", "Together these used 11 vCPU-hours."]}}